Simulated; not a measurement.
{"formula": "Fr2CrS2", "space_group": "Ibam", "property": "Bader charges", "method": {"name": "r²SCAN+rVV10, with Bader's analysis of the density", "program": "our DFT code", "known_error": "In our tests on over 100 crystals, our DFT code's and VASP's mean charges of an element differed by 0.01 e in the median, and by about 0.3 e at most, in perchlorates, where our DFT code's match a calculation with all the electrons."}, "notes": ["A Bader charge is not an oxidation state: in a salt it's usually smaller, and in an alloy it also counts how the atoms share the space.", "Our own script averages the atoms' charges, and gives any maximum of the density on a bond between two like atoms of a non-metal or metalloid to those atoms.", "The values leave out spin–orbit coupling.", "The remaining notes are on the crystal's structure and ground state.", "Nearly all the compounds of Fr from which the hull is built are copies of like elements' compounds, so a missing competing phase is likelier than usual.", "Without a U, the gap in r²SCAN+rVV10 of a compound with moments on an open d shell can be several times too narrow.", "r²SCAN+rVV10 can choose the wrong magnetic order, or give one to a crystal that really has none."], "structure": {"cell": {"a": 7.196, "b": 14.343, "c": 6.464}, "sites": [["Fr", "8j", 0.1586, 0.3505, 0], ["Cr", "4a", 0, 0, 0.25], ["S", "8j", 0.144, 0.1009, 0]], "relaxed_in": "r²SCAN+rVV10", "starting_structure": "a guess, made by putting other elements into another crystal's structure, with its cell estimated from like compounds, by learned potentials and a fit to DFT's volumes"}, "values": {"mean_charges_e": {"Fr": 0.77, "Cr": 1.12, "S": -1.33}, "mean_basin_volumes_Å3": {"Fr": 42.3, "Cr": 13.2, "S": 34.3}}, "ground_state": {"method": "r²SCAN+rVV10", "program": "our DFT code", "energy_above_hull_meV_per_atom": 6, "magnetic_order": "antiferromagnetic"}, "run_times": {"this_property": ["Our DFT code, r²SCAN+rVV10 single point with Bader charges (10 atoms, 128 k-points, spin-polarised): 65 s on 16 vCPUs (Intel Xeon)."]}}